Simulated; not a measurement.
{"reaction": "Pt(CH3)2(cod) + AlH(CH3)2 → PtH(CH3)(cod) + Al(CH3)3", "what": "Exchange of ligands in the gas: CH3 on Pt changes places with H on the Al of AlH(CH3)2.", "abbreviations": {"cod": "1,5-cyclooctadiene, C8H12"}, "about": "One reaction of two uncharged molecules in the gas. The first is a precursor for atomic layer or chemical vapour deposition, a fragment of one or the product of its earlier exchanges, and the other a co-reactant, etchant, by-product or radical that it may meet. Such reactions run where doses overlap, and are only analogues of those on a surface. The reaction was listed by rule, so the same pair may react faster in another way, and its molecules may never have been made. Each is taken as a monomer, though some, such as BH3 and many of Al's, dimerise. Formulas show which atoms are joined, and no multiple bonds.", "method": {"program": "PySCF 2.15.1, in Gaussian basis sets with density fitting. Elements beyond Kr have scalar-relativistic core potentials, and lighter ones no relativity.", "search": "The learned potential OrbMol-v2 searched each molecule's shapes, conformers and spins. It sought the path from random guesses with the bonds half made, and by drawing the free molecules together, and followed each saddle down on both sides. Isomers of one complex are taken to interconvert freely.", "structures": "The lowest few forms of each molecule and the lowest path's saddles were relaxed in ωB97X-D3(BJ), in def2-TZVP with def2-SVP on C and H. So were that path's intermediates, and the reactants' complex and the deepest one where the potential binds them by over 34 kJ/mol, in one whole spin. That functional also gave the harmonic vibrations (by finite differences), the dipoles, the Mayer bond orders and the Hirshfeld charges, whose free atoms are spherical, spin-restricted Hartree–Fock ones.", "energies": "Single points on those structures in def2-TZVPD, with no counterpoise correction. ωB97M-V is the main method, and each molecule has the spin that is lowest in it. Open shells are unrestricted, and so is a singlet saddle, pair's complex or molecule with a partly filled d shell, where ωB97X-D3(BJ) finds that lower. Those states were tested for stability only in that functional, from which the others start. The d⁰ molecules of Cr, Ru and Os were tested too, unless a doubt says otherwise, but are taken as open shells only where all four functionals prefer that by 8 kJ/mol or more, since exact exchange favours it. Other singlet molecules are restricted and untested. r²SCAN has no exact exchange, and usually puts barriers too low. Spin–orbit coupling is left out, but for the levels of free O, OH and halogen atoms, which are from separate first-order PBE0 runs in our DFT code.", "thermal_terms": "Ideal gases at 1 bar, of rigid rotors with unscaled harmonic vibrations, each in one conformer. The entropy of modes under about 100 cm⁻¹ is damped by Grimme's formula. All the methods share these terms.", "rates": "Transition-state theory from the free reactants over each saddle, with Eckart's tunnelling. That is in series with their meeting, as hard spheres 5 Å across, and with the products' parting, by detailed balance with such a meeting (or for a single product, with its falling apart at kT/h). They're forward rates, in the limit of high pressure, with any complex in a steady state. An error of 10 kJ/mol changes one eightfold at 300 °C. The shared entropies' error can be tenfold too, and isn't in the spread."}, "known_errors": ["Against measurements on small molecules, ωB97M-V missed three of our five marks. Its reaction enthalpies are off by 7 kJ/mol on average (8%) in 27 cases with no transition metal, which passed, and by 20 (24%) in 14 with one, which missed. Its 16 rates of abstraction are off threefold on average, which passed. Its 12 other rates are off twentyfold, and their changes between like cases by 106%, which missed. The worst are its only two of transition metals: Ti(NMe2)4 with NH3 is ten million times too slow, for no known reason, and Fe(CO)4 with H2, which changes spin, 20,000 times too fast. Its 20 activation energies are off by 7 kJ/mol (42%), which missed. In that order CCSD(T), which lacks that Ti case, is off by 6%, 16%, elevenfold, eightfold and 21%. Four more cases have no calculated rate. Nearly all the rates are of silanes and germanes, and none is of Mo, W, Ru, Rh or Ir, nor of an exchange between centres, a silylation, an addition to an oxo or a transfer of O.", "In 47 random cases with a rate, most of them small, a separate search from other random starts gave one over ten times higher in 1 (2%), by 300,000 times, and over ten times lower in 2.", "DFT refines only the potential's lowest saddle for a stage, unless that fails. "], "molecules": {"Pt(CH3)2(cod)": {"spin": "singlet", "reacting_bonds": ["Pt–C 2.06 Å, order 0.93"], "charges_e": ["Pt +0.36"], "dipole_D": 3.82, "symmetry_number": 2}, "AlH(CH3)2": {"spin": "singlet", "reacting_bonds": ["Al–H 1.59 Å, order 0.94"], "charges_e": ["Al +0.55"], "dipole_D": 0.75, "symmetry_number": 2}, "PtH(CH3)(cod)": {"spin": "singlet", "reacting_bonds": ["Pt–H 1.59 Å, order 0.92"], "charges_e": ["Pt +0.27"], "dipole_D": 4.08, "symmetry_number": 1}, "Al(CH3)3": {"spin": "singlet", "reacting_bonds": ["Al–C 1.96 Å, order 1.05"], "dipole_D": 0.01, "symmetry_number": 6}}, "reaction_enthalpy_at_298_K_kJ_mol": {"ωB97M-V": -40.3, "PW6B95-D3(BJ)": -38.8, "PBE0-D3(BJ)": -39.8, "r²SCAN-D4": -39.9, "range": "1.5 kJ/mol, 4% of their mean size", "signs": "agree"}, "of_which_zero_point_kJ_mol": 0.1, "reaction_entropy_at_298_K_J_mol_K": 10.6, "ωB97M-V_reaction_free_energy_at_1_bar_kJ_mol": {"100 °C": -44.0, "200 °C": -44.7, "300 °C": -45.3, "400 °C": -45.9}, "paths": [{"whole_spin": "singlet", "tries": 200, "path": "The lowest found. A lower one may exist.", "stages": [{"no_barrier": "On the potential the free reactants can fall together into an intermediate with both the old and the new bonds with no barrier. ωB97X-D3(BJ) single points at 18 places on that approach, from +6 to -67 kJ/mol over those molecules in their lowest spins, show none over 4 kJ/mol, though one between two of them wouldn't show, and that functional and basis tend to bind more than ωB97M-V does."}, {"no_saddle_in_DFT": "The potential has one between an intermediate with both the old and the new bonds and the products' complex. DFT converged one from it, but its descents didn't reach those minima.", "electronic_energy_of_the_potentials_saddle_over_the_free_reactants_kJ_mol": {"ωB97M-V": -76.6, "PW6B95-D3(BJ)": -80.4, "PBE0-D3(BJ)": -81.1, "r²SCAN-D4": -76.9, "range": "4.5 kJ/mol, 6% of their mean size", "signs": "agree"}}], "lowest_complexes_found": [{"what": "the products' complex", "enthalpy_over_the_free_reactants_at_298_K_kJ_mol": {"ωB97M-V": -100.2, "PW6B95-D3(BJ)": -102.4, "PBE0-D3(BJ)": -101.3, "r²SCAN-D4": -97.6, "range": "4.8 kJ/mol, 5% of their mean size", "signs": "agree"}, "entropy_at_298_K_J_mol_K": -173.5, "parting": ["Pt–C 3.27 Å, order 0.06", "Al–H 1.98 Å, order 0.27"], "forming": ["Pt–H 1.61 Å, order 0.67", "Al–C 1.98 Å, order 1.01"], "other_bonds_between_the_two": ["Pt–Al 2.82 Å, order 0.20"], "charge_on_the_first_reactants_atoms_e": 0.15}, {"what": "an intermediate with both the old and the new bonds", "enthalpy_over_the_free_reactants_at_298_K_kJ_mol": {"ωB97M-V": -76.1, "PW6B95-D3(BJ)": -76.3, "PBE0-D3(BJ)": -83.0, "r²SCAN-D4": -79.4, "range": "6.9 kJ/mol, 9% of their mean size", "signs": "agree"}, "entropy_at_298_K_J_mol_K": -191.9, "parting": ["Pt–C 2.37 Å, order 0.49", "Al–H 1.82 Å, order 0.45"], "forming": ["Pt–H 1.73 Å, order 0.44", "Al–C 2.11 Å, order 0.61"], "other_bonds_between_the_two": ["Pt–Al 2.52 Å, order 0.28"], "charge_on_the_first_reactants_atoms_e": 0.18}, {"what": "the reactants' complex", "enthalpy_over_the_free_reactants_at_298_K_kJ_mol": {"ωB97M-V": -56.8, "PW6B95-D3(BJ)": -64.1, "PBE0-D3(BJ)": -54.5, "r²SCAN-D4": -53.5, "range": "10.6 kJ/mol, 19% of their mean size", "signs": "agree"}, "entropy_at_298_K_J_mol_K": -191.7, "parting": ["Pt–C 2.05 Å, order 0.99", "Al–H 1.61 Å, order 0.87"], "forming": ["Pt–H 3.15 Å, order 0.04", "Al–C 3.02 Å, order 0.07"], "other_bonds_between_the_two": ["Pt–Al 2.71 Å, order 0.29"], "charge_on_the_first_reactants_atoms_e": 0.32}]}], "rates": {"no_saddle": "The methods enter only by the reaction's free energy, so their agreement says nothing of the rate's error.", "°C": [100, 200, 300, 400], "log10_rate_constant_cm3_per_molecule_and_s": {"hard spheres": [-9.5, -9.5, -9.4, -9.4]}, "ωB97M-V_log10_chance_per_collision": [0.0, 0.0, 0.0, 0.0], "ωB97M-V_limited_at_300_°C_by": "the reactants' meeting, so this is only a ceiling, and the need to line up can make the real rate far lower"}, "doubts": ["Some of these results are doubtful; see the notes after them."], "notes_on_the_results": {"doubts": ["A stage of the singlet path has no saddle in DFT, and its rate takes that stage to be no bottleneck."]}, "run_times": ["search over shapes, conformers and spins, with the learned potential OrbMol-v2, 2 runs (26 to 29 atoms): 114 to 180 s each on 16 vCPUs (AMD EPYC, Intel Xeon).", "ωB97X-D3(BJ) relaxations and vibrations, and single points in four functionals, in PySCF, 2 runs (26 to 29 atoms): 2,354 to 2,460 s each on 8 vCPUs (AMD EPYC).", "search over shapes, conformers and spins, with the learned potential OrbMol-v2, 2 runs (10 to 13 atoms): 15 to 26 s each on 4 vCPUs (AMD EPYC).", "ωB97X-D3(BJ) relaxations and vibrations, and single points in four functionals, in PySCF, 2 runs (10 to 13 atoms): 106 to 320 s each on 4 vCPUs (AMD EPYC).", "search for a reaction's path, with the learned potential OrbMol-v2, 2 runs (39 atoms): 4,361 to 4,517 s each on 16 vCPUs (AMD EPYC).", "ωB97X-D3(BJ) single points along a path, in PySCF (39 atoms): 1,520 s on 16 vCPUs (AMD EPYC).", "ωB97X-D3(BJ) saddle search and vibrations, and single points in four functionals, in PySCF (39 atoms): 39,121 s on 16 vCPUs (AMD EPYC).", "ωB97X-D3(BJ) relaxation of a complex, its vibrations, and single points in four functionals, in PySCF, 3 runs (39 atoms): 6,164 to 10,350 s each on 16 vCPUs (AMD EPYC)."]}